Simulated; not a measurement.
{"property": "how strain changes a point defect's energies", "host": "4H-SiC", "formula": "SiC", "defect": "an interstitial C paired with an interstitial O", "symbol": "C_i–O_i", "method": "Plane-wave PAW DFT, in a supercell of 400 sites with one k-point at Γ, Gaussian smearing of 0.01 eV and no symmetry, at 0 K and without vibrations, dispersion or spin–orbit coupling. Each charge starts from its own lowest site, structure and spin, which a search of many sites, rebonded shapes and random moves had found in r²SCAN and HSE06, without strain and with an older build. HSE06 relaxed the atoms to 0.005 eV/Å without strain, and to 0.01 at each strain of the series. DD-r²SCAN and r²SCAN each moved the atoms again, without strain. Each method has its own lattice and elastic constants, and its cutoff's middle is 510 eV in HSE06, 570 eV in DD-r²SCAN and 570 eV in r²SCAN. DD-r²SCAN is a dielectric-dependent global hybrid on r²SCAN, whose 15.1% of exact exchange is the inverse of r²SCAN's optical permittivity. G₀W₀ gives only the slope of the host's gap, on r²SCAN's orbitals and lattice and among 6×6×2 k-points. Each relaxed cell was searched for lower electronic states, with an open shell's net spin held. A strained one starts from the unstrained structure and magnetic order, so another form may come lower under strain. Dipoles come from the stress less the perfect supercell's, averaged over the defect's own symmetry. Charged formation energies have Kumagai and Oba's correction, with r²SCAN's static permittivity and its slope in the strain. Their dipoles take the band edge's own slope, in place of the program's estimated offset.", "known_error": "Against measurements, and as a share of their mean size, HSE06 missed the volumes of 12 dopants in Si, Ge, GaAs and diamond by 20% on average, the pressure shifts of 16 levels in Si, Ge, GaAs and InP by 19%, and the traceless dipoles of 6 defects in Si and diamond by 26%, with every clear sign right. Most of those levels' shifts are largely the band's own. No other host was checked, and so no oxide or nitride.", "definitions": "Strain and stress are positive in tension. The conventional cell's a lies along x and its b in the plane of x and y, and tensors are listed as xx, yy, zz, yz, xz and xy. The elastic dipole is minus the formation energy's slope in the strain, with the atoms' chemical potentials fixed. The relaxation volume is that energy's slope in the pressure, where 1 Å³ is 6.24 meV/GPa. It's the crystal's change of volume at a fixed number of sites. An atom's listed neighbours are only its nearest, and may leave out bonds that are over about a tenth longer. A charged defect's values depend on where its electrons go, and have the Fermi level tied to the valence band's top unless they name the conduction band. Where a strain splits either edge, dipoles and slopes take its mean, while the series takes the highest valence state and the lowest conduction one. Under biaxial strain the crystal is a film on the named plane with a free face, and under uniaxial stress a bar along the named direction with free sides, both by linear elasticity. Slopes are for the printed orientation under each equivalent plane or direction. The series takes at each sign the one that lowers the energy most, as if the defect could turn. Each charge is oriented and turned by itself, so the difference of two charges' printed slopes needn't be a level's. The values hold only for the printed form and its copies under the host's symmetry. Any form on an unlike site or along an unlike bond (basal instead of along c, or the reverse) wasn't strained, though it can lie close in energy and have slopes of the other sign.", "notes": ["By the search it can also take the charge -2 and -1, at which it wasn't strained."], "host_crystal": {"space_group": "P6_3mc", "a_b_c_Å": {"HSE06": [3.073, 3.073, 10.056], "DD-r²SCAN": [3.069, 3.069, 10.048], "r²SCAN": [3.078, 3.078, 10.077]}, "volume_per_atom_Å3": {"HSE06": 10.28, "DD-r²SCAN": 10.25, "r²SCAN": 10.33}, "bulk_modulus_GPa": {"HSE06": 232, "DD-r²SCAN": 235, "r²SCAN": 227}, "elastic_constants_in_HSE06_GPa": {"C11": 528, "C12": 115, "C13": 57, "C33": 577, "C44": 171, "C66": 207}, "band_gap_eV": {"HSE06": 3.15, "DD-r²SCAN": 3.51, "r²SCAN": 2.61}, "gap_under_pressure_meV_per_GPa": {"HSE06": 2.3, "DD-r²SCAN": 3.0, "r²SCAN": 2.3, "G₀W₀": 4.4}, "dipole_to_add_per_unit_charge_for_the_conduction_band_in_HSE06_eV": [-2.6, -2.6, 6.8, 0.0, 0.0, 0.0]}, "states": [{"charge": 2, "net_spin_μB": 0, "structure_in_HSE06": {"point_group_within_0.1_Å": "m", "in_words": "One O has 1 C at 1.44 Å and 2 Si at 1.68 to 1.73 Å, and lies 0.84 Å from a site of C, which in the perfect crystal has 4 neighbours at a mean 1.88 Å. One Si has 1 O at 1.73 Å and 3 C at 1.76 to 1.77 Å, and lies 0.75 Å from a site of Si, which in the perfect crystal has 4 neighbours at a mean 1.88 Å. One C lies between the sites, with 2 C at 1.38 to 1.43 Å and 1 Si at 1.76 Å. In all, the count of empty sites is 0, and that of guests and atoms off their own sites 4. The host's other largest moves are Si by 0.37 Å.", "nearest_atoms_Å": ["Si 0.00 -1.20 -0.38", "C 0.00 -0.21 1.07", "C 0.00 1.00 0.31", "O 0.00 0.41 -1.00", "C 0.00 -0.66 2.38", "Si 0.00 0.88 -2.61", "C 1.65 -1.85 -0.52", "C -1.65 -1.85 -0.52"]}, "Bader_charges_and_volumes_in_HSE06": "O -1.54 e and 10.0 Å³; Si +2.99 e and 3.6 Å³; C -0.74 e and 8.8 Å³; the perfect host's C -2.87 e and 16.3 Å³; the perfect host's Si +2.87 e and 4.3 Å³", "elastic_dipole_eV": {"HSE06": [13.2, 26.4, 37.7, 15.5, 0.0, 0.0], "DD-r²SCAN": [13.0, 26.5, 38.7, 16.0, 0.0, 0.0], "r²SCAN": [13.0, 26.5, 38.3, 15.5, 0.0, 0.0]}, "relaxation_volume_Å3": {"HSE06": 17.8, "DD-r²SCAN": 17.8, "r²SCAN": 18.4}, "relaxation_volume_with_the_Fermi_level_at_the_conduction_band_Å3": {"HSE06": 18.5, "DD-r²SCAN": 18.8, "r²SCAN": 19.1}, "slopes_of_the_formation_energy": {"meV_per_%_of_biaxial_strain": {"(0 0 1)": {"HSE06": -321, "DD-r²SCAN": -324, "r²SCAN": -327}}, "meV_per_%_of_strain_under_uniaxial_stress": {"[1 0 0]": {"HSE06": -47, "DD-r²SCAN": -48, "r²SCAN": -50}, "[1 1 0], [0 1 0]": {"HSE06": -167, "DD-r²SCAN": -170, "r²SCAN": -172}}}}, {"charge": 1, "net_spin_μB": 1, "structure_in_HSE06": {"point_group_within_0.04_Å": "m", "in_words": "One O has 1 C at 1.45 Å and 2 Si at 1.66 to 1.74 Å, and lies 0.85 Å from a site of C, which in the perfect crystal has 4 neighbours at a mean 1.88 Å. One Si has 3 C at 1.72 to 1.78 Å and 1 O at 1.74 Å, and lies 0.68 Å from a site of Si, which in the perfect crystal has 4 neighbours at a mean 1.88 Å. One C lies between the sites, with 2 C at 1.43 to 1.48 Å and 1 Si at 1.72 Å. In all, the count of empty sites is 0, and that of guests and atoms off their own sites 4. The host's other largest moves are Si by 0.36 Å and C by 0.33 Å. The largest moments, in μB, are 0.38 on C.", "nearest_atoms_Å": ["Si 0.00 -1.21 -0.32", "C 0.00 -0.20 1.07", "C 0.00 1.04 0.27", "O 0.00 0.38 -1.02", "C 0.00 -0.69 2.42", "Si 0.00 0.84 -2.62", "C 1.64 -1.90 -0.54", "C -1.63 -1.90 -0.54"]}, "Bader_charges_and_volumes_in_HSE06": "O -1.54 e and 10.0 Å³; Si +3.00 e and 3.6 Å³; C -0.92 e and 9.4 Å³", "elastic_dipole_eV": {"HSE06": [10.6, 26.4, 42.4, 16.1, 0.0, 0.0], "DD-r²SCAN": [10.5, 26.6, 43.8, 16.6, 0.0, 0.0], "r²SCAN": [10.4, 26.4, 43.0, 16.2, 0.0, 0.0]}, "relaxation_volume_Å3": {"HSE06": 18.3, "DD-r²SCAN": 18.4, "r²SCAN": 18.8}, "relaxation_volume_with_the_Fermi_level_at_the_conduction_band_Å3": {"HSE06": 18.7, "DD-r²SCAN": 18.9, "r²SCAN": 19.2}, "slopes_of_the_formation_energy": {"meV_per_%_of_biaxial_strain": {"(0 0 1)": {"HSE06": -285, "DD-r²SCAN": -290, "r²SCAN": -292}}, "meV_per_%_of_strain_under_uniaxial_stress": {"[1 0 0]": {"HSE06": -17, "DD-r²SCAN": -19, "r²SCAN": -21}, "[1 1 0], [0 1 0]": {"HSE06": -161, "DD-r²SCAN": -164, "r²SCAN": -165}}}}, {"charge": 0, "net_spin_μB": 0, "structure_in_HSE06": {"point_group_within_0.1_Å": "1", "in_words": "One O has 1 C at 1.46 Å and 2 Si at 1.66 to 1.74 Å, and lies 0.84 Å from a site of C, which in the perfect crystal has 4 neighbours at a mean 1.88 Å. One Si has 3 C at 1.72 to 1.81 Å and 1 O at 1.74 Å, and lies 0.57 Å from a site of Si, which in the perfect crystal has 4 neighbours at a mean 1.88 Å. One C lies between the sites, with 2 C at 1.51 to 1.52 Å, 1 Si at 1.72 Å and 1 Si at 2.02 Å. In all, the count of empty sites is 0, and that of guests and atoms off their own sites 4. The host's other largest moves are Si by 0.35 Å, C by 0.32 Å and C by 0.31 Å.", "nearest_atoms_Å": ["Si 0.03 -1.20 -0.26", "C -0.27 -0.17 1.08", "C 0.13 1.03 0.23", "O 0.11 0.34 -1.05", "C 0.20 -0.78 2.38", "Si 0.11 0.80 -2.64", "C -1.54 -1.97 -0.61", "C 1.69 -1.88 -0.51", "Si -1.42 0.05 2.73"]}, "Bader_charges_and_volumes_in_HSE06": "O -1.55 e and 10.0 Å³; Si +2.99 e and 3.7 Å³; C -1.29 e and 9.8 Å³", "elastic_dipole_eV": {"HSE06": [10.5, 26.5, 40.0, 15.4, 1.9, -0.2], "DD-r²SCAN": [10.5, 26.9, 41.0, 15.8, 2.2, -0.3], "r²SCAN": [10.4, 26.6, 40.3, 15.4, 2.2, -0.3]}, "relaxation_volume_Å3": {"HSE06": 17.7, "DD-r²SCAN": 17.9, "r²SCAN": 18.2}, "slopes_of_the_formation_energy": {"meV_per_%_of_biaxial_strain": {"(0 0 1)": {"HSE06": -290, "DD-r²SCAN": -300, "r²SCAN": -298}}, "meV_per_%_of_strain_under_uniaxial_stress": {"[1 0 0]": {"HSE06": -18, "DD-r²SCAN": -21, "r²SCAN": -22}, "[1 1 0]": {"HSE06": -161, "DD-r²SCAN": -166, "r²SCAN": -164}, "[0 1 0]": {"HSE06": -166, "DD-r²SCAN": -172, "r²SCAN": -171}}}}], "levels": [{"transition": "(+2/+1)", "above_the_valence_band_eV": {"HSE06": 1.12, "DD-r²SCAN": 1.19, "r²SCAN": 0.75}, "growth_of_its_distance_from_the_valence_band_meV_per_GPa": {"HSE06": 3, "DD-r²SCAN": 4, "r²SCAN": 3}, "growth_of_its_distance_from_the_conduction_band_meV_per_GPa": {"HSE06": -1, "DD-r²SCAN": -1, "r²SCAN": -1}}, {"transition": "(+1/0)", "above_the_valence_band_eV": {"HSE06": 1.96, "DD-r²SCAN": 2.15, "r²SCAN": 1.6}, "growth_of_its_distance_from_the_valence_band_meV_per_GPa": {"HSE06": -4, "DD-r²SCAN": -3, "r²SCAN": -4}, "growth_of_its_distance_from_the_conduction_band_meV_per_GPa": {"HSE06": 6, "DD-r²SCAN": 6, "r²SCAN": 6}}], "agreement_of_the_methods": "Each of the defect's volumes and slopes has 3 methods. Of the 16 that aren't close to zero, they agree on every sign, and their range is a median 3% of the largest size.", "series_in_HSE06": {"hydrostatic_pressure": {"volume_change_%": [-1.5, 0.0, 1.5], "pressure_GPa": [3.6, 0.0, -3.38], "band_gap_eV": [3.153, 3.146, 3.138], "charge_+2": {"change_in_formation_energy_meV": [394, 0, -380], "the_same_at_the_conduction_band_meV": [408, 0, -396], "mean_distance_from_O_to_its_1_nearest_C_Å": [1.439, 1.444, 1.449], "mean_distance_from_C_to_its_2_nearest_C_Å": [1.401, 1.404, 1.407]}, "charge_+1": {"change_in_formation_energy_meV": [405, 0, -391], "the_same_at_the_conduction_band_meV": [412, 0, -399], "mean_distance_from_O_to_its_1_nearest_C_Å": [1.447, 1.452, 1.457], "mean_distance_from_C_to_its_2_nearest_C_Å": [1.451, 1.455, 1.458]}, "charge_0": {"change_in_formation_energy_meV": [393, 0, -380], "mean_distance_from_O_to_its_1_nearest_C_Å": [1.453, 1.458, 1.463], "mean_distance_from_C_to_its_2_nearest_C_Å": [1.515, 1.519, 1.524]}, "(+2/+1)_above_the_valence_band_eV": [1.132, 1.121, 1.109], "(+1/0)_above_the_valence_band_eV": [1.945, 1.957, 1.969]}, "biaxial_strain_on_(0 0 1)": {"strain_%": [-2.0, -1.0, 0.0, 1.0, 2.0], "stress_GPa": [-13.7, -6.58, 0.0, 6.06, 11.62], "volume_change_per_unit_strain": 1.8, "band_gap_eV": [2.986, 3.073, 3.146, 3.145, 3.042], "rise_of_the_valence_top_beyond_its_mean_slope_meV": [13, 3, 0, 64, 161], "charge_+2": {"change_in_formation_energy_meV": [676, 330, 0, -192, -313], "the_same_at_the_conduction_band_meV": [356, 183, 0, -195, -521], "mean_distance_from_O_to_its_1_nearest_C_Å": [1.443, 1.444, 1.444, 1.445, 1.446], "mean_distance_from_C_to_its_2_nearest_C_Å": [1.397, 1.401, 1.404, 1.408, 1.411]}, "charge_+1": {"change_in_formation_energy_meV": [593, 291, 0, -219, -398], "the_same_at_the_conduction_band_meV": [433, 218, 0, -220, -503], "mean_distance_from_O_to_its_1_nearest_C_Å": [1.452, 1.452, 1.452, 1.452, 1.453], "mean_distance_from_C_to_its_2_nearest_C_Å": [1.447, 1.451, 1.455, 1.458, 1.462]}, "charge_0": {"change_in_formation_energy_meV": [577, 290, 0, -290, -579], "mean_distance_from_O_to_its_1_nearest_C_Å": [1.457, 1.458, 1.458, 1.458, 1.459], "mean_distance_from_C_to_its_2_nearest_C_Å": [1.505, 1.512, 1.519, 1.526, 1.533]}, "(+2/+1)_above_the_valence_band_eV": [1.038, 1.082, 1.121, 1.094, 1.035], "(+1/0)_above_the_valence_band_eV": [1.941, 1.956, 1.957, 1.887, 1.777]}, "uniaxial_stress_along_[1 0 0]_unless_another_is_named": {"strain_%": [-1.0, 0.0, 1.0], "stress_GPa": [-5.12, 0.0, 4.87], "volume_change_per_unit_strain": 0.71, "band_gap_eV": [3.04, 3.146, 3.069], "rise_of_the_valence_top_beyond_its_mean_slope_meV": [55, 0, 50], "charge_+2": {"direction": ["[1 0 0]", null, "[1 1 0]"], "change_in_formation_energy_meV": [153, 0, -71], "the_same_at_the_conduction_band_meV": [-59, 0, -225], "mean_distance_from_O_to_its_1_nearest_C_Å": [1.443, 1.444, 1.444], "mean_distance_from_C_to_its_2_nearest_C_Å": [1.403, 1.404, 1.406]}, "charge_+1": {"direction": ["[1 0 0]", null, "[1 1 0]"], "change_in_formation_energy_meV": [70, 0, -113], "the_same_at_the_conduction_band_meV": [-36, 0, -190], "mean_distance_from_O_to_its_1_nearest_C_Å": [1.451, 1.452, 1.452], "mean_distance_from_C_to_its_2_nearest_C_Å": [1.453, 1.455, 1.456]}, "charge_0": {"direction": ["[1 0 0]", null, "[0 1 0]"], "change_in_formation_energy_meV": [14, 0, -168], "mean_distance_from_O_to_its_1_nearest_C_Å": [1.456, 1.458, 1.458], "mean_distance_from_C_to_its_2_nearest_C_Å": [1.517, 1.519, 1.522]}, "(+2/+1)_above_the_valence_band_eV": [1.037, 1.121, 1.079], "(+1/0)_above_the_valence_band_eV": [1.902, 1.957, 1.902]}}, "run_times": ["HSE06 relaxation and search for lower states of the perfect supercell, in the DFT code (400 atoms): 40 s on one H200.", "HSE06 relaxation and search for lower states, in the DFT code, 3 runs (402 atoms): 43 to 69 s each on one H100.", "HSE06 relaxations and searches for lower states under strain of the perfect supercell, in the DFT code, 3 runs (400 atoms): 72 to 78 s each on one H200.", "HSE06 relaxations and searches for lower states under strain of the perfect supercell, in the DFT code, 2 runs (400 atoms): 73 to 140 s each on one H100.", "HSE06 relaxations and searches for lower states under strain, in the DFT code, 3 runs (402 atoms): 261 to 346 s each on one H100.", "DD-r²SCAN relaxation and search for lower states of the perfect supercell, in the DFT code (400 atoms): 55 s on one H200.", "DD-r²SCAN relaxation and search for lower states, in the DFT code, 3 runs (402 atoms): 57 to 62 s each on one H100.", "r²SCAN relaxation and search for lower states of the perfect supercell, in the DFT code (400 atoms): 135 s on 16 vCPUs (AMD EPYC).", "r²SCAN relaxation and search for lower states, in the DFT code, 3 runs (402 atoms): 193 to 301 s each on 16 vCPUs (AMD EPYC, Intel Xeon)."]}